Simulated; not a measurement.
{"material": "I4/mcm Co₂B(101) on Pm-3m Ca₃SnO(110)", "family": "metals on semiconductors and insulators", "design": {"substrate": "Ca3SnO", "film": "Co2B", "fit": 1}, "method": "One abrupt interface between two stoichiometric slabs in vacuum, at 0 K, with the film strained to the substrate. Indices are on the axes of each space group's standard setting. Each crystal was relaxed beforehand in r²SCAN+rVV10 in VASP. The learned potential PET-MAD ranked its faces and endings, and with D3 chose the arrangement, and but for magnetic metals and some other magnets set the film's thinning and inner displacements and each slab's far face, which DFT holds as they are. r²SCAN+rVV10 in our DFT code (PAW, 480 eV, dipole correction) relaxed up to 6 Å on each side of the interface, and the same atoms of each slab alone, for up to three pairs of endings. The values are those of the pair with the highest work of separation less the cost of its two cuts, which is the potential's less what the bare slabs gain in DFT. Band edges are those of the unstrained bulk crystals in HSE06, plus any spin–orbit shift from r²SCAN in VASP, lined up by the atoms' potentials in each slab's middle, and followed to the interface along any field there.", "check_against_measurements": {"summary": "The barriers were compared with published measurements on 249 pairs, whatever face was measured and with a pair's two barriers related by its measured gap, and were 0.45 eV off for electrons and 0.53 for holes (root mean square), with the largest misses on wide gaps. Their differences between two substrates under one metal beat predicting none, though for electrons only narrowly without the gaps of over 5 eV, but those between two metals on one substrate didn't: they were 0.44 eV off against 0.38, though 70% of those measured at 0.2 eV or more had the right sign. The works were compared with those of 62 pairs, mostly from liquid drops on ceramics or glass and then raised by 28% (the median by which the solid metals' calculated surface energies exceed their liquids' measured surface tensions), and were 0.76 J/m² too high on average, most of all on nitrides, SiC and diamond, and their differences were worse than predicting none (1.04 against 0.54 J/m²). The dipole is unchecked. Where two metals' barriers were calculated to differ by 0.65 eV or more, the measured difference was typically a third of that, so a ranking of metals is the calculation's, and may not hold in real contacts. The 25 electron barriers that were calculated at 0.6 eV or less, with 1.5 eV or more for holes, were 0.5 eV too low on average. About a fifth of the library was added after this comparison: most of its magnets, ordered alloys and semimetals, every crystal of over 24 atoms, and those with Pr, Nd or a noble gas. Eleven electron barriers with those metals, seven of them Cr's, were then 0.77 eV off, or 0.43 without Cr on BN, which was 2.2 eV too low. Three more were stopped unfinished.", "properties": {"electron barrier": {"bar": "missed, with an error in a change of substrate of 0.63 eV, against a bar of 0.40 and 1.31 for predicting no change", "least_change_taken_as_resolved": "0.65 eV"}, "hole barrier": {"bar": "missed, with an error in a change of substrate of 0.80 eV, against a bar of 0.40 and 1.71 for predicting no change", "least_change_taken_as_resolved": "0.8 eV"}}, "failed": {"a barrier's change between two metals on one substrate": "an error of 0.44 eV, against a bar of 0.40 and 0.38 for predicting no change", "work of separation": "an error in a change of 1.04 J/m², against a bar of 0.45 and 0.54 for predicting no change"}}, "known_limit": "Against measurements of liquid metals on crystals with a gap, this method's works of separation did worse than predicting no change. They are those of ideal, clean faces, and can be many times the measured ones, above all on diamond, SiC and nitrides.", "warnings": ["Nothing tests how far the two crystals would react in time, or whether this interface could be grown. Other faces, endings or oxygen contents can give very different values."], "caution": "Some of these results are doubtful; see the notes after them.", "substrate": {"formula": "Ca3SnO", "space_group": "Pm-3m", "lattice_lengths_A": [4.809, 4.809, 4.809], "face": "(110)", "cells_in_the_ending": 1, "outer_planes_before_relaxing": "Ca, CaSnO at 1.7 Å (the cut goes through a plane of Ca₂, and leaves it partly filled, with Ca)", "on_the_relaxed_bare_face": "each element's outermost atom lies at a depth of 0.0 Å for Ca, 1.4 Å for O and 1.4 Å for Sn", "hse06_gap_eV": 0.24, "r2scan_rvv10_gap_without_spin_orbit_coupling_eV": 0.12, "spin_orbit_coupling_included": true, "bare_ionisation_energy_eV": 1.86, "bare_electron_affinity_eV": 1.62}, "film": {"formula": "Co2B", "space_group": "I4/mcm", "lattice_lengths_A": [4.914, 4.914, 4.244], "face": "(101)", "cells_in_the_ending": 1, "outer_planes_before_relaxing": "CoB, Co at 0.5 Å, CoB at 1.7 Å, Co at 2.1 Å", "on_the_relaxed_bare_face": "each element's outermost atom lies at a depth of 0.0 Å for Co and 0.3 Å for B", "note": "The lattice lengths are the unstrained crystal's, and the bare levels the strained film's.", "bare_work_function_eV": 4.54}, "fit": "2 cells of Co₂B(101) on 1 of Ca₃SnO(110), with [010] along [001], in 32.7 Å² and 77 atoms; the film is strained by +4.7% and −2.1% in the plane and −1.4% along its normal", "values": {"electron_barrier_eV": 0.72, "hole_barrier_eV": -0.48, "work_of_separation_J_per_m2": 1.84, "shortest_distance_across_A": 2.51, "interface_dipole_eV": 2.2}, "standard_errors": {"electron_barrier_eV": 0.48, "hole_barrier_eV": 0.48, "interface_dipole_eV": 0.48}, "definitions": {"electron_barrier_eV": "The substrate's conduction edge less the Fermi level.", "hole_barrier_eV": "The Fermi level less the substrate's valence edge.", "work_of_separation_J_per_m2": "The energy to part the interface into two relaxed slabs, with the film still strained.", "shortest_distance_across_A": "The shortest distance between an atom of the substrate and one of the film.", "interface_dipole_eV": "How far joining raises the film's levels against the substrate's, from where a common vacuum level puts them.", "standard_errors": "Rough allowances for tied endings, a field in a slab, charge in r²SCAN's bands or a semimetal's gap on the k-mesh. They aren't statistical, and leave out the method's own error."}, "search": ["the learned potential PET-MAD, with D3's dispersion, relaxed 32 placings, and has a work of separation of 1.95 J/m² for this one", "Ca₃SnO ends, before relaxing and in one cell of its face, in Ca, CaSnO at 1.7 Å (the cut goes through a plane of Ca₂, and leaves it partly filled, with Ca)", "Co₂B ends, before relaxing and in one cell of its face, in CoB, Co at 0.5 Å, CoB at 1.7 Å, Co at 2.1 Å", "the potential has no spin, and was given Ni in place of Co", "in the search, ferromagnetic Co₂B kept its bulk's structure throughout"], "other_endings": [], "bonding": "shortest distance across 2.51 Å (B–Ca, the film's atom first); contacts within 1.17 times their covalent radii and 0.7 Å of both atoms' shortest: B–Ca 3.1 per nm² at 2.51 Å, Co–Sn 3.1 per nm² at 2.79 Å, Co–Ca 18.3 per nm² at 2.89–3.18 Å", "structure": {"cell_A": [[4.809, 0.0, 0.0], [0.0, 6.801, 0.0], [0.0, 0.0, 48.0]], "symbols": "Ca Ca Sn O Ca Ca Ca Sn O Ca Ca Ca Sn O Ca Ca Ca Sn O Ca Ca Ca Sn O Ca Ca Ca Sn O Ca Ca Ca Sn O Ca Co B Co Co B Co Co B Co Co B Co Co B Co Co B Co Co B Co Co B Co Co B Co Co B Co Co B Co Co B Co Co B Co Co B Co", "substrate_atoms": 35, "positions_from_the_learned_potential_A": [[2.4, 5.44, 6.72], [4.81, 3.31, 8.02], [4.8, 6.73, 8.12], [2.4, 3.6, 8.07], [2.4, 1.62, 9.56], [2.4, 5.02, 9.9], [4.81, 0.03, 11.46], [4.81, 3.36, 11.48], [2.4, 6.8, 11.49], [2.4, 5.1, 13.15], [2.4, 1.7, 13.15], [0.0, 3.4, 14.85], [0.0, 0.0, 14.85], [2.4, 3.4, 14.85], [2.4, 1.7, 16.55], [2.4, 5.1, 16.55], [0.0, 0.0, 18.25], [0.0, 3.4, 18.25], [2.4, 0.0, 18.25], [2.4, 5.1, 19.95], [2.4, 1.7, 19.95], [0.0, 3.4, 21.65], [0.0, 0.0, 21.65], [2.4, 3.4, 21.65], [2.4, 1.7, 23.35], [2.4, 5.1, 23.35], [4.81, 0.04, 25.1], [4.81, 3.38, 25.0], [2.4, 6.78, 25.01], [2.42, 4.94, 26.6], [2.38, 1.68, 26.96], [4.79, 3.15, 28.94], [4.73, 0.01, 28.39], [2.4, 3.49, 28.35], [2.26, 5.41, 29.58], [2.9, 5.34, 41.28], [1.3, 6.72, 41.03], [0.49, 4.7, 40.77], [4.52, 6.79, 39.7], [1.3, 1.37, 39.44], [2.11, 6.15, 39.19], [0.49, 4.84, 38.12], [1.3, 2.82, 37.86], [0.49, 0.81, 37.6], [2.11, 6.3, 36.54], [1.3, 4.28, 36.28], [4.52, 5.66, 36.02], [0.49, 0.95, 34.95], [1.3, 5.73, 34.7], [0.49, 3.71, 34.44], [4.52, 5.8, 33.37], [1.3, 0.38, 33.11], [2.11, 5.16, 32.85], [0.49, 3.85, 31.79], [1.3, 1.83, 31.53], [0.49, 6.62, 31.27], [0.49, 1.94, 41.28], [3.71, 3.32, 41.03], [2.9, 1.3, 40.77], [2.11, 3.39, 39.7], [3.71, 4.77, 39.44], [4.52, 2.75, 39.19], [2.9, 1.44, 38.12], [3.71, 6.22, 37.86], [2.9, 4.21, 37.6], [4.52, 2.89, 36.54], [3.71, 0.88, 36.28], [2.11, 2.26, 36.02], [2.9, 4.35, 34.95], [3.71, 2.33, 34.7], [2.9, 0.31, 34.44], [2.11, 2.4, 33.37], [3.71, 3.78, 33.11], [4.52, 1.76, 32.85], [2.9, 0.45, 31.79], [3.71, 5.23, 31.53], [2.9, 3.22, 31.27]], "relaxed_positions_A": [[2.4, 5.44, 6.72], [4.81, 3.31, 8.02], [4.8, 6.73, 8.12], [2.4, 3.6, 8.07], [2.4, 1.62, 9.56], [2.4, 5.02, 9.9], [4.81, 0.03, 11.46], [4.81, 3.36, 11.48], [2.4, 6.8, 11.49], [2.4, 5.1, 13.15], [2.4, 1.7, 13.15], [0.0, 3.4, 14.85], [0.0, 0.0, 14.85], [2.4, 3.4, 14.85], [2.4, 1.7, 16.55], [2.4, 5.1, 16.55], [0.0, 0.0, 18.25], [0.0, 3.4, 18.25], [2.4, 0.0, 18.25], [2.4, 5.1, 19.95], [2.4, 1.7, 19.95], [0.0, 3.4, 21.65], [0.0, 0.0, 21.65], [2.4, 3.4, 21.65], [2.4, 1.7, 23.35], [2.4, 5.1, 23.35], [4.82, 0.03, 25.07], [4.82, 3.37, 25.01], [2.41, 6.78, 25.02], [2.43, 4.95, 26.61], [2.43, 1.68, 26.93], [4.89, 3.16, 28.88], [4.8, -0.02, 28.37], [2.44, 3.5, 28.35], [2.37, 5.41, 29.64], [2.87, 5.35, 41.29], [1.28, 6.73, 41.03], [0.47, 4.71, 40.77], [4.49, 6.8, 39.71], [1.28, 1.38, 39.45], [2.09, 6.17, 39.19], [0.47, 4.85, 38.13], [1.28, 2.84, 37.87], [0.47, 0.82, 37.61], [2.09, 6.31, 36.54], [1.28, 4.29, 36.28], [4.49, 5.67, 36.03], [0.47, 0.93, 34.95], [1.3, 5.72, 34.7], [0.47, 3.75, 34.44], [4.51, 5.83, 33.39], [1.21, 0.43, 33.0], [2.09, 5.21, 32.8], [0.53, 3.78, 31.8], [1.26, 1.77, 31.56], [0.28, 6.7, 31.15], [0.47, 1.95, 41.29], [3.68, 3.33, 41.03], [2.87, 1.31, 40.77], [2.09, 3.4, 39.71], [3.68, 4.78, 39.45], [4.49, 2.77, 39.19], [2.87, 1.45, 38.13], [3.68, 6.24, 37.87], [2.87, 4.22, 37.61], [4.49, 2.91, 36.54], [3.68, 0.89, 36.28], [2.09, 2.27, 36.03], [2.88, 4.34, 34.95], [3.7, 2.32, 34.71], [2.86, 0.34, 34.43], [2.07, 2.4, 33.41], [3.7, 3.84, 33.09], [4.48, 1.82, 32.85], [2.84, 0.47, 31.81], [3.81, 5.1, 31.68], [2.88, 3.13, 31.35]], "largest_force_eV_per_A": 0.05}, "notes_on_the_results": {"warnings": ["Ca₃SnO's bare levels, and so the dipole, are those of its partly filled plane, and may be far from a real surface's. So may the line-up, where the crystals hardly bond.", "r²SCAN all but closes Ca₃SnO's gap, so its edges are less sure.", "The Fermi level has reached r²SCAN's own valence band, whose carriers hold it back, so the barriers are less sure. The edges are read just behind the relaxed atoms.", "A negative barrier's size isn't reliable, since the edges were corrected after the charge had settled, and the k-mesh misses the band's extremum. It means that there is little or no barrier, and that the other is about the gap."]}, "run_times": ["structure search with the learned potential PET-MAD and D3 (77 atoms): 119 s on 16 vCPUs (AMD EPYC).", "r²SCAN+rVV10 potentials and edges of a bulk crystal in our DFT code (5 atoms): 4 s on 16 vCPUs (AMD EPYC).", "HSE06 band edges of a bulk crystal in our DFT code (5 atoms): 8 s on 16 vCPUs (AMD EPYC).", "r²SCAN+rVV10 relaxation of a slab in our DFT code, 3 runs (35 to 77 atoms): 92 to 2,133 s each on 16 vCPUs (Intel Xeon).", "r²SCAN+rVV10 single point of a slab in our DFT code (77 atoms): 536 s on 60 vCPUs (AMD EPYC).", "r²SCAN+rVV10 single point of a slab in our DFT code, 2 runs (35 to 42 atoms): 83 to 230 s each on 16 vCPUs (AMD EPYC, Intel Xeon)."]}